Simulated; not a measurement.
{"material": "Pnma Ni₂Si(001) on F-43m ZnTe(110)", "family": "metals on semiconductors and insulators", "design": {"substrate": "ZnTe", "film": "Ni2Si", "fit": 1}, "method": "One abrupt interface between two stoichiometric slabs in vacuum, at 0 K, with the film strained to the substrate. Indices are on the axes of each space group's standard setting. Each crystal was relaxed beforehand in r²SCAN+rVV10 in VASP. The learned potential PET-MAD ranked its faces and endings, and with D3 chose the arrangement, and but for magnetic metals and some other magnets set the film's thinning and inner displacements and each slab's far face, which DFT holds as they are. r²SCAN+rVV10 in our DFT code (PAW, 480 eV, dipole correction) relaxed up to 6 Å on each side of the interface, and the same atoms of each slab alone, for up to three pairs of endings. The values are those of the pair with the highest work of separation less the cost of its two cuts, which is the potential's less what the bare slabs gain in DFT. Band edges are those of the unstrained bulk crystals in HSE06, plus any spin–orbit shift from r²SCAN in VASP, lined up by the atoms' potentials in each slab's middle, and followed to the interface along any field there.", "check_against_measurements": {"summary": "The barriers were compared with published measurements on 249 pairs, whatever face was measured and with a pair's two barriers related by its measured gap, and were 0.45 eV off for electrons and 0.53 for holes (root mean square), with the largest misses on wide gaps. Their differences between two substrates under one metal beat predicting none, though for electrons only narrowly without the gaps of over 5 eV, but those between two metals on one substrate didn't: they were 0.44 eV off against 0.38, though 70% of those measured at 0.2 eV or more had the right sign. The works were compared with those of 62 pairs, mostly from liquid drops on ceramics or glass and then raised by 28% (the median by which the solid metals' calculated surface energies exceed their liquids' measured surface tensions), and were 0.76 J/m² too high on average, most of all on nitrides, SiC and diamond, and their differences were worse than predicting none (1.04 against 0.54 J/m²). The dipole is unchecked. Where two metals' barriers were calculated to differ by 0.65 eV or more, the measured difference was typically a third of that, so a ranking of metals is the calculation's, and may not hold in real contacts. The 25 electron barriers that were calculated at 0.6 eV or less, with 1.5 eV or more for holes, were 0.5 eV too low on average. About a fifth of the library was added after this comparison: most of its magnets, ordered alloys and semimetals, every crystal of over 24 atoms, and those with Pr, Nd or a noble gas. Eleven electron barriers with those metals, seven of them Cr's, were then 0.77 eV off, or 0.43 without Cr on BN, which was 2.2 eV too low. Three more were stopped unfinished.", "properties": {"electron barrier": {"bar": "missed, with an error in a change of substrate of 0.63 eV, against a bar of 0.40 and 1.31 for predicting no change", "least_change_taken_as_resolved": "0.65 eV"}, "hole barrier": {"bar": "missed, with an error in a change of substrate of 0.80 eV, against a bar of 0.40 and 1.71 for predicting no change", "least_change_taken_as_resolved": "0.8 eV"}}, "failed": {"a barrier's change between two metals on one substrate": "an error of 0.44 eV, against a bar of 0.40 and 0.38 for predicting no change", "work of separation": "an error in a change of 1.04 J/m², against a bar of 0.45 and 0.54 for predicting no change"}}, "known_limit": "Against measurements of liquid metals on crystals with a gap, this method's works of separation did worse than predicting no change. They are those of ideal, clean faces, and can be many times the measured ones, above all on diamond, SiC and nitrides. Our DFT code often warns that a k-mesh, which is shifted off Γ, lacks the crystal's symmetry. For 107 bulk crystals with that warning, the HSE06 gaps were within 0.1 eV of VASP's. Its effect on the slabs is untested.", "warnings": ["Nothing tests how far the two crystals would react in time, or whether this interface could be grown. Other faces, endings or oxygen contents can give very different values."], "substrate": {"formula": "ZnTe", "space_group": "F-43m", "lattice_lengths_A": [6.085, 6.085, 6.085], "face": "(110)", "cells_in_the_ending": 1, "outer_planes_before_relaxing": "ZnTe, ZnTe at 2.2 Å", "on_the_relaxed_bare_face": "each element's outermost atom lies at a depth of 0.0 Å for Te and 0.7 Å for Zn", "hse06_gap_eV": 2.03, "r2scan_rvv10_gap_without_spin_orbit_coupling_eV": 1.83, "spin_orbit_coupling_included": true, "bare_ionisation_energy_eV": 5.37, "bare_electron_affinity_eV": 3.34}, "film": {"formula": "Ni2Si", "space_group": "Pnma", "lattice_lengths_A": [4.913, 3.698, 6.996], "face": "(001)", "cells_in_the_ending": 1, "outer_planes_before_relaxing": "Ni, Si at 0.4 Å, Ni at 1.0 Å, Ni at 1.6 Å", "on_the_relaxed_bare_face": "each element's outermost atom lies at a depth of 0.0 Å for Ni and 0.2 Å for Si", "note": "The lattice lengths are the unstrained crystal's, and the bare levels the strained film's.", "bare_work_function_eV": 4.55}, "fit": "3 cells of Ni₂Si(001) on 2 of ZnTe(110), with [1-10] along [001], in 52.4 Å² and 108 atoms; the film is strained by +1.1% and −5.0% in the plane and +2.4% along its normal", "values": {"electron_barrier_eV": 0.96, "hole_barrier_eV": 1.07, "work_of_separation_J_per_m2": 1.34, "shortest_distance_across_A": 2.4, "interface_dipole_eV": 0.25}, "standard_errors": {}, "definitions": {"electron_barrier_eV": "The substrate's conduction edge less the Fermi level.", "hole_barrier_eV": "The Fermi level less the substrate's valence edge.", "work_of_separation_J_per_m2": "The energy to part the interface into two relaxed slabs, with the film still strained.", "shortest_distance_across_A": "The shortest distance between an atom of the substrate and one of the film.", "interface_dipole_eV": "How far joining raises the film's levels against the substrate's, from where a common vacuum level puts them."}, "search": ["the learned potential PET-MAD, with D3's dispersion, relaxed 48 placings of 3 pairs of endings, and has a work of separation of 1.57 J/m² for this one", "ZnTe ends, before relaxing and in one cell of its face, in ZnTe, ZnTe at 2.2 Å", "Ni₂Si ends, before relaxing and in one cell of its face, in Ni, Si at 0.4 Å, Ni at 1.0 Å, Ni at 1.6 Å"], "other_endings": ["in the same DFT with Ni₂Si ending in Ni, Si at 0.6 Å, Ni at 1.0 Å, Ni at 1.9 Å, which ranks 0.06 J/m² behind: electron barrier 1.20 eV, hole barrier 0.84 eV, dipole +0.31 eV and work of separation 1.35 J/m², with a bare work function of 4.85 eV for Ni₂Si and Ni–Zn nearest across (its joined cell's furthest atom, of Zn, moved 1.73 Å; less sure, for a rearranged joined cell)", "in the same DFT with Ni₂Si ending in Si, Ni at 0.4 Å, Ni at 1.2 Å, Si at 1.6 Å, which ranks 0.36 J/m² behind: electron barrier 1.01 eV, hole barrier 1.03 eV, dipole +0.77 eV and work of separation 1.08 J/m², with a bare work function of 5.11 eV for Ni₂Si and Si–Zn nearest across (its joined cell's furthest atom, of Si, moved 0.36 Å)"], "bonding": "shortest distance across 2.40 Å (Si–Zn, the film's atom first); contacts within 1.17 times their covalent radii and 0.7 Å of both atoms' shortest: Si–Zn 3.8 per nm² at 2.40–2.51 Å, Ni–Zn 13.4 per nm² at 2.42–2.87 Å, Ni–Te 9.5 per nm² at 2.48–2.62 Å", "structure": {"cell_A": [[0.0, 6.085, 0.0], [-8.606, 0.0, 0.0], [0.0, 0.0, 46.08]], "symbols": "Zn Te Zn Te Zn Te Zn Te Zn Te Zn Te Zn Te Zn Te Zn Te Zn Te Zn Te Zn Te Zn Te Zn Te Zn Te Zn Te Zn Te Zn Te Ni Si Ni Ni Si Ni Ni Si Ni Ni Si Ni Ni Si Ni Ni Si Ni Ni Si Ni Ni Si Ni Ni Si Ni Ni Si Ni Ni Si Ni Ni Si Ni Ni Si Ni Ni Si Ni Ni Si Ni Ni Si Ni Ni Si Ni Ni Si Ni Ni Si Ni Ni Si Ni Ni Si Ni Ni Si Ni Ni Si Ni Ni Si Ni", "substrate_atoms": 36, "positions_from_the_learned_potential_A": [[-4.31, 5.62, 7.68], [-2.15, 4.4, 6.95], [-2.15, 3.06, 9.21], [-4.31, 1.53, 9.32], [-4.3, 6.07, 11.46], [-2.15, 4.55, 11.42], [-2.15, 3.04, 13.59], [-4.3, 1.52, 13.59], [-4.3, 0.0, 15.74], [-2.15, 4.56, 15.74], [-2.15, 3.04, 17.89], [-4.3, 1.52, 17.89], [-4.27, 0.0, 20.04], [-2.14, 4.56, 20.05], [-2.15, 3.04, 22.16], [-4.3, 1.54, 22.22], [-4.01, 0.85, 24.72], [-2.55, 4.65, 24.35], [-0.01, 5.62, 7.68], [-6.46, 4.4, 6.95], [-6.46, 3.06, 9.21], [-0.0, 1.53, 9.32], [-8.61, 6.07, 11.46], [-6.45, 4.55, 11.42], [-6.45, 3.04, 13.59], [0.0, 1.52, 13.59], [0.0, 0.0, 15.74], [-6.45, 4.56, 15.74], [-6.45, 3.04, 17.89], [0.0, 1.52, 17.89], [-0.01, 6.08, 20.02], [-6.45, 4.61, 19.99], [-6.45, 2.98, 21.99], [-0.01, 1.52, 22.18], [-8.12, 0.64, 24.62], [-6.63, 4.31, 24.21], [-6.8, 4.78, 39.13], [-5.45, 2.87, 38.94], [-0.43, 4.9, 38.14], [-7.59, 2.85, 37.81], [-6.88, 4.89, 36.91], [-5.39, 2.78, 36.59], [-0.16, 4.52, 35.68], [-7.24, 2.36, 35.37], [-6.52, 4.39, 34.62], [-5.1, 2.37, 34.07], [-0.06, 4.37, 33.4], [-7.35, 2.52, 33.03], [-6.86, 4.87, 32.13], [-5.54, 3.03, 31.75], [-0.51, 5.02, 31.09], [-7.67, 3.01, 30.52], [-6.99, 5.07, 29.82], [-5.41, 2.86, 29.46], [-0.23, 4.61, 28.59], [-7.26, 2.45, 28.21], [-6.57, 4.53, 27.51], [-4.99, 2.53, 26.94], [-0.12, 4.47, 26.3], [-7.34, 2.66, 25.93], [-1.07, 2.76, 39.13], [-8.32, 0.84, 38.94], [-3.3, 2.87, 38.14], [-1.85, 0.82, 37.81], [-1.14, 2.86, 36.91], [-8.25, 0.75, 36.59], [-3.03, 2.49, 35.68], [-1.5, 0.33, 35.37], [-0.78, 2.36, 34.62], [-7.96, 0.34, 34.07], [-2.92, 2.34, 33.4], [-1.61, 0.49, 33.03], [-1.12, 2.85, 32.13], [-8.41, 1.0, 31.75], [-3.37, 2.99, 31.08], [-1.95, 0.96, 30.53], [-1.22, 3.0, 29.81], [-8.33, 0.86, 29.46], [-3.04, 2.52, 28.57], [-1.59, 0.43, 28.19], [-0.81, 2.47, 27.38], [-8.06, 0.44, 27.04], [-2.81, 2.29, 26.27], [-1.64, 0.41, 25.85], [-3.94, 0.73, 39.13], [-2.58, 4.9, 38.94], [-6.17, 0.84, 38.14], [-4.72, 4.88, 37.81], [-4.01, 0.84, 36.91], [-2.52, 4.81, 36.59], [-5.9, 0.47, 35.68], [-4.37, 4.38, 35.37], [-3.65, 0.33, 34.62], [-2.23, 4.4, 34.07], [-5.79, 0.31, 33.4], [-4.48, 4.55, 33.03], [-3.99, 0.82, 32.13], [-2.68, 5.06, 31.75], [-6.24, 0.96, 31.09], [-4.81, 5.02, 30.51], [-4.11, 0.98, 29.82], [-2.56, 4.88, 29.44], [-5.95, 0.57, 28.58], [-4.41, 4.45, 28.19], [-3.76, 0.4, 27.45], [-2.39, 4.39, 26.94], [-5.96, 0.59, 26.28], [-4.75, 4.8, 25.8]], "relaxed_positions_A": [[-4.31, 5.62, 7.68], [-2.15, 4.4, 6.95], [-2.15, 3.06, 9.21], [-4.31, 1.53, 9.32], [-4.3, 6.07, 11.46], [-2.15, 4.55, 11.42], [-2.15, 3.04, 13.59], [-4.3, 1.52, 13.59], [-4.3, 0.0, 15.74], [-2.15, 4.56, 15.74], [-2.15, 3.04, 17.89], [-4.3, 1.52, 17.89], [-4.27, -0.01, 20.05], [-2.15, 4.55, 20.05], [-2.16, 2.99, 22.17], [-4.32, 1.49, 22.23], [-3.97, 0.85, 24.78], [-2.64, 4.6, 24.35], [-0.01, 5.62, 7.68], [-6.46, 4.4, 6.95], [-6.46, 3.06, 9.21], [-0.0, 1.53, 9.32], [-8.61, 6.07, 11.46], [-6.45, 4.55, 11.42], [-6.45, 3.04, 13.59], [0.0, 1.52, 13.59], [0.0, 0.0, 15.74], [-6.45, 4.56, 15.74], [-6.45, 3.04, 17.89], [0.0, 1.52, 17.89], [-0.02, 6.07, 20.03], [-6.44, 4.6, 19.98], [-6.44, 2.96, 21.99], [-0.01, 1.51, 22.16], [-8.16, 0.71, 24.63], [-6.7, 4.32, 24.2], [-6.82, 4.84, 39.16], [-5.47, 2.92, 38.98], [-0.45, 4.95, 38.17], [-7.6, 2.9, 37.85], [-6.9, 4.95, 36.95], [-5.4, 2.84, 36.62], [-0.18, 4.58, 35.72], [-7.25, 2.41, 35.4], [-6.54, 4.44, 34.66], [-5.11, 2.43, 34.1], [-0.07, 4.42, 33.44], [-7.36, 2.58, 33.06], [-6.88, 4.93, 32.17], [-5.56, 3.08, 31.79], [-0.53, 5.08, 31.14], [-7.68, 3.07, 30.51], [-7.03, 5.15, 29.88], [-5.41, 2.87, 29.48], [-0.23, 4.66, 28.64], [-7.17, 2.39, 28.19], [-6.58, 4.51, 27.6], [-4.92, 2.51, 26.91], [-0.11, 4.46, 26.35], [-7.34, 2.68, 25.94], [-1.09, 2.81, 39.16], [-8.34, 0.9, 38.98], [-3.32, 2.93, 38.17], [-1.87, 0.87, 37.85], [-1.16, 2.92, 36.95], [-8.27, 0.81, 36.62], [-3.05, 2.55, 35.72], [-1.52, 0.38, 35.4], [-0.8, 2.41, 34.66], [-7.98, 0.4, 34.1], [-2.94, 2.39, 33.44], [-1.63, 0.55, 33.06], [-1.14, 2.9, 32.17], [-8.43, 1.05, 31.79], [-3.39, 3.05, 31.12], [-1.96, 1.02, 30.53], [-1.26, 3.09, 29.87], [-8.35, 0.92, 29.48], [-3.02, 2.51, 28.6], [-1.57, 0.42, 28.15], [-0.76, 2.51, 27.55], [-8.04, 0.45, 27.03], [-2.69, 2.19, 26.3], [-1.61, 0.28, 25.82], [-3.95, 0.78, 39.16], [-2.6, 4.95, 38.98], [-6.19, 0.9, 38.17], [-4.74, 4.93, 37.85], [-4.03, 0.89, 36.95], [-2.54, 4.86, 36.62], [-5.92, 0.52, 35.72], [-4.39, 4.44, 35.4], [-3.67, 0.39, 34.66], [-2.25, 4.46, 34.1], [-5.81, 0.37, 33.44], [-4.5, 4.61, 33.06], [-4.01, 0.87, 32.17], [-2.69, 5.11, 31.79], [-6.26, 1.02, 31.14], [-4.84, 5.06, 30.5], [-4.12, 1.02, 29.87], [-2.58, 4.94, 29.45], [-5.92, 0.55, 28.62], [-4.39, 4.41, 28.19], [-3.75, 0.36, 27.47], [-2.41, 4.32, 26.9], [-5.95, 0.59, 26.31], [-4.81, 4.79, 25.8]], "largest_force_eV_per_A": 0.056}, "run_times": ["structure search with the learned potential PET-MAD and D3 (108 atoms): 267 s on 16 vCPUs (AMD EPYC).", "r²SCAN+rVV10 potentials and edges of a bulk crystal in our DFT code (2 atoms): 4 s on 16 vCPUs (AMD EPYC).", "HSE06 band edges of a bulk crystal in our DFT code (2 atoms): 26 s on 16 vCPUs (Intel Xeon).", "r²SCAN+rVV10 relaxation of a slab in our DFT code, 7 runs (36 to 108 atoms): 25 to 344 s each on 16 vCPUs (AMD EPYC).", "r²SCAN+rVV10 single point of a slab in our DFT code, 7 runs (36 to 108 atoms): 48 to 366 s each on 16 vCPUs (AMD EPYC, Intel Xeon)."]}